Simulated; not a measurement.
{"formula": "Fr5IrO6", "space_group": "C2/m", "property": "plasma frequency and Fermi velocity", "method": {"name": "r²SCAN", "program": "The DFT code and BoltzTraP2 26.3.1", "known_error": "In our tests on 28 metals, its plasma frequencies missed the measured ones by 13% in the median and were mostly too high, most of all in the magnets Fe and FeSn, at 1.7 and 2.6 times the measured."}, "notes": ["BoltzTraP2 interpolated the bands from 644 irreducible k-points. The sums over the Fermi surface are at 300 K, without spin–orbit coupling. The plasma frequency is Drude's, unscreened. All electrons are taken to have one mean free path λ, which isn't calculated. Correlations that make electrons heavier are left out.", "These are the figures of the magnetic order that is given, and can change much with that order.", "The remaining notes are on the crystal's structure and ground state.", "Nearly all the compounds of Fr from which the hull is built are copies of like elements' compounds, so a missing competing phase is likelier than usual.", "Without a U, r²SCAN can turn an insulating oxide or halide with moments into a metal.", "The magnetic orders were compared without spin–orbit coupling, which is strong on Ir, and can change which is lowest.", "r²SCAN can give a metal moments that are too large, or that the real one lacks, and can choose the wrong order."], "caution": "The crystal's structure or ground state is in some doubt; see the notes after the results.", "structure": {"cell": {"a": 7.112, "b": 12.357, "c": 6.851, "beta": 110.61}, "sites": [["Fr", "2a", 0, 0, 0], ["Fr", "4g", 0, 0.3394, 0], ["Fr", "4h", 0, 0.1686, 0.5], ["Ir", "2d", 0, 0.5, 0.5], ["O", "4i", 0.3371, 0, 0.6789], ["O", "8j", 0.1693, 0.3909, 0.6725]], "relaxed_in": "r²SCAN", "starting_structure": "a guess, made by putting other elements into another crystal's structure, with its cell estimated from like compounds, by learned potentials and a fit to DFT's volumes"}, "values": {"plasma_frequency_eV": 0.87, "rms_fermi_velocity_1e5_m_per_s": 1.21, "resistivity_times_mean_free_path_1e-16_ohm_m2": 88.4, "lowest_plasma_frequency_eV": 0.39, "highest_plasma_frequency_eV": 1.28, "resistivity_times_mean_free_path_along_best_axis_1e-16_ohm_m2": 46.0, "resistivity_times_mean_free_path_along_worst_axis_1e-16_ohm_m2": 362, "spin_polarisation_of_current_percent": 100}, "ground_state": {"method": "r²SCAN", "program": "dft", "energy_above_hull_meV_per_atom": 14, "magnetic_order": "ferromagnetic", "kind_of_order_is_decided_in_this_method": false}, "notes_on_the_results": {"notes": ["The plasma frequency is 1.28 eV at 5° from [101], 0.70 at 3° from [10−1] and 0.39 along b, with a root mean square of 0.87.", "The resistivity times λ is 46.0 × 10⁻¹⁶ Ω m² at 8° from [101], 106 at 6° from [10−1] and 362 along b, with a harmonic mean of 88.4.", "The mean plasma frequency is 0.87 eV for the majority spin and 0.00 eV for the minority spin, which add in squares. In these sums the two spins have 0.47 and 0.00 states per eV and atom. With one relaxation time, the current's spin polarisation is 100%, in favour of the majority spin.", "The remaining notes are on the crystal's structure and ground state.", "The magnetic order is undecided, since the lowest states are too close to rank with confidence."]}, "run_times": {"this_property": ["r²SCAN single point with band energies, 5 runs (12 atoms, 320 k-points, spin-polarised): from 49 s (bands at 88 k-points) to 2.8 min (bands at 230 k-points) on 16 vCPUs, summing to 7.4 min.", "BoltzTraP2, band interpolation and Boltzmann transport, 3 runs (12 atoms, 4 bands): from 2 s (88 irreducible k-points) to 3 s (644 irreducible k-points) on 4 vCPUs (AMD EPYC), summing to 7 s.", "Together these used 2.0 vCPU-hours."]}}